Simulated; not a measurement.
{"series": "Ordered monolayers: R = 1H,1H,2H,2H-perfluorodecyl; hydroxylated monoclinic HfO₂(-111), with 2.3 terminal OH and 2.3 bridging OH per nm²; 2.29 molecules per nm²", "what_changes": "the head", "about": "These values are gathered from the members' own records, and the series may have further members that aren't given here. A pair of members is compared in the methods that have both. The methods disagree on it if two put it in opposite orders, each by more than any stated margin, and it's otherwise too close to tell if one is within that margin. Signs are counted likewise. A percentage is null where the mean size is within the margin. Agreement between methods doesn't show that they're right.", "quantities": [{"quantity": "the energy of the equation, per molecule, in eV", "methods_and_checks": ["Plane-wave PAW DFT in VASP 6.6.1, at 0 K with no vibrations. rev-vdW-DF2 relaxed the structures, and r²SCAN+rVV10, optB88-vdW and BEEF-vdW are single points on those. These calculations missed our marks against measured monolayers, as their changes of work function are off by 69 to 87%, mostly too negative, and their energies are unchecked. A second, harder search of 55 random layers found a packing over 0.1 eV lower for 3 of them, by up to 0.3 eV (16%). It moved their changes of work function, which depend strongly on the packing, by about 0.14 eV (12%) on average, and by up to 1.6 eV."], "members": [{"member": "O–H* + R–Si(OH)₃ → O–Si(OH)₂R* + H₂O", "note": "Protons moved as it relaxed. In each cell the molecules have given 1 to the face, where by the equation they give none. The values are of the relaxed structure. Protons have made water of 1 of the face's own O in each cell, which stays in the layer. One of the face's O has moved by 1.1 Å under the layer, and the values include that change of the face.", "rev-vdW-DF2": -2.06, "r²SCAN+rVV10": -2.35, "optB88-vdW": -2.59, "BEEF-vdW": -1.77}, {"member": "O–H* + R–SiMe₂(NMe₂) → O–SiMe₂R* + HNMe₂", "rev-vdW-DF2": -1.56, "r²SCAN+rVV10": -1.82, "optB88-vdW": -2.09, "BEEF-vdW": -1.61}], "agreement": {"margin": 0.1, "all methods": {"on_each_member's_sign": {"agree": 2, "disagree": 0}, "on_each_pair's_order": {"agree": 1, "disagree": 0}}, "r²SCAN+rVV10 against rev-vdW-DF2": {"on_each_member's_sign": {"agree": 2, "disagree": 0}, "on_each_pair's_order": {"agree": 1, "disagree": 0}, "mean_difference": -0.275, "mean_absolute_difference_as_percent_of_the_mean_size": 15.2, "mean_absolute_difference_in_changes_between_members_as_percent_of_their_mean_size": 6.0}, "optB88-vdW against rev-vdW-DF2": {"on_each_member's_sign": {"agree": 2, "disagree": 0}, "on_each_pair's_order": {"agree": 1, "disagree": 0}, "mean_difference": -0.53, "mean_absolute_difference_as_percent_of_the_mean_size": 29.3, "mean_absolute_difference_in_changes_between_members_as_percent_of_their_mean_size": 0.0}, "BEEF-vdW against rev-vdW-DF2": {"on_each_member's_sign": {"agree": 2, "disagree": 0}, "on_each_pair's_order": {"agree": 1, "disagree": 0}, "mean_difference": 0.12, "mean_absolute_difference_as_percent_of_the_mean_size": 9.4, "mean_absolute_difference_in_changes_between_members_as_percent_of_their_mean_size": 68.0}}}, {"quantity": "the change of work function, in eV", "methods_and_checks": ["Plane-wave PAW DFT in VASP 6.6.1, at 0 K with no vibrations. rev-vdW-DF2 relaxed the structures, and r²SCAN+rVV10, optB88-vdW and BEEF-vdW are single points on those. These calculations missed our marks against measured monolayers, as their changes of work function are off by 69 to 87%, mostly too negative, and their energies are unchecked. A second, harder search of 55 random layers found a packing over 0.1 eV lower for 3 of them, by up to 0.3 eV (16%). It moved their changes of work function, which depend strongly on the packing, by about 0.14 eV (12%) on average, and by up to 1.6 eV."], "members": [{"member": "O–H* + R–Si(OH)₃ → O–Si(OH)₂R* + H₂O", "note": "Protons moved as it relaxed. In each cell the molecules have given 1 to the face, where by the equation they give none. The values are of the relaxed structure. Protons have made water of 1 of the face's own O in each cell, which stays in the layer. One of the face's O has moved by 1.1 Å under the layer, and the values include that change of the face.", "rev-vdW-DF2": -0.27, "r²SCAN+rVV10": -0.26, "optB88-vdW": -0.27, "BEEF-vdW": -0.23}, {"member": "O–H* + R–SiMe₂(NMe₂) → O–SiMe₂R* + HNMe₂", "rev-vdW-DF2": 0.83, "r²SCAN+rVV10": 0.86, "optB88-vdW": 0.84, "BEEF-vdW": 0.86}], "agreement": {"margin": 0.3, "all methods": {"on_each_member's_sign": {"agree": 1, "disagree": 0, "too_close_to_tell": 1}, "on_each_pair's_order": {"agree": 1, "disagree": 0}}, "r²SCAN+rVV10 against rev-vdW-DF2": {"on_each_member's_sign": {"agree": 1, "disagree": 0, "too_close_to_tell": 1}, "on_each_pair's_order": {"agree": 1, "disagree": 0}, "mean_difference": 0.02, "mean_absolute_difference_as_percent_of_the_mean_size": 3.6, "mean_absolute_difference_in_changes_between_members_as_percent_of_their_mean_size": 1.8}, "optB88-vdW against rev-vdW-DF2": {"on_each_member's_sign": {"agree": 1, "disagree": 0, "too_close_to_tell": 1}, "on_each_pair's_order": {"agree": 1, "disagree": 0}, "mean_difference": 0.005, "mean_absolute_difference_as_percent_of_the_mean_size": 0.9, "mean_absolute_difference_in_changes_between_members_as_percent_of_their_mean_size": 0.9}, "BEEF-vdW against rev-vdW-DF2": {"on_each_member's_sign": {"agree": 1, "disagree": 0, "too_close_to_tell": 1}, "on_each_pair's_order": {"agree": 1, "disagree": 0}, "mean_difference": 0.035, "mean_absolute_difference_as_percent_of_the_mean_size": 6.4, "mean_absolute_difference_in_changes_between_members_as_percent_of_their_mean_size": 0.9}}}]}